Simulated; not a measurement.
{"material": "R-3m CuAlO₂(01-12) on I4/mmm Ba₂ZrO₄(001)", "family": "junctions of semiconductors and insulators", "design": {"substrate": "Ba2ZrO4", "film": "CuAlO2", "fit": 1}, "method": "One abrupt interface between two stoichiometric slabs in vacuum, at 0 K, with the film strained to the substrate. Indices are on the axes of each space group's standard setting. Each crystal was relaxed beforehand in r²SCAN+rVV10 in VASP. The learned potential PET-MAD ranked its faces and endings, and with D3 chose the arrangement, and but for magnetic metals and some other magnets set the film's thinning and inner displacements and each slab's far face, which DFT holds as they are. r²SCAN+rVV10 in our DFT code (PAW, 480 eV, dipole correction) relaxed up to 6 Å on each side of the interface, and the same atoms of each slab alone, for up to three pairs of endings. The values are those of the pair with the highest work of separation less the cost of its two cuts, which is the potential's less what the bare slabs gain in DFT. Band edges are those of the unstrained bulk crystals in HSE06, plus any spin–orbit shift from r²SCAN in VASP, lined up by the atoms' potentials in each slab's middle, and followed to the interface along any field there.", "check_against_measurements": {"summary": "The valence offsets were compared with published measurements on 103 pairs, whatever face was measured, and the conduction offsets on 40, many of them derived from measured gaps. They were 0.91 and 0.93 eV off (root mean square). Half of the valence offsets were within 0.38 eV, but 19 missed by over 1 eV, and the worst by 3.9 eV. Sorted afterwards, those with a face that is said to be made neutral by a partly filled plane, or with a warning of a field, did no better than predicting no change, and those with a gap of over 6 eV were about 1.2 eV off. The work and the dipole are unchecked. About a fifth of the library was added after this comparison: most of its magnets, ordered alloys and semimetals, every crystal of over 24 atoms, and those with Pr, Nd or a noble gas.", "properties": {"valence offset": {"bar": "missed, with a mean error in a change of 0.92 eV, against a bar of 0.35 and 1.76 for predicting no change", "least_change_taken_as_resolved": "0.95 eV"}, "conduction offset": {"bar": "missed, with a mean error in a change of 0.70 eV, against a bar of 0.35 and 1.42 for predicting no change", "least_change_taken_as_resolved": "0.95 eV"}}}, "known_limit": "Our DFT code often warns that a k-mesh, which is shifted off Γ, lacks the crystal's symmetry. For 107 bulk crystals with that warning, the HSE06 gaps were within 0.1 eV of VASP's. Its effect on the slabs is untested.", "warnings": ["Nothing tests how far the two crystals would react in time, or whether this interface could be grown. Other faces, endings or oxygen contents can give very different values."], "substrate": {"formula": "Ba2ZrO4", "space_group": "I4/mmm", "lattice_lengths_A": [4.182, 4.182, 13.431], "face": "(001)", "cells_in_the_ending": 1, "outer_planes_before_relaxing": "BaO, ZrO₂ at 2.1 Å", "on_the_relaxed_bare_face": "each element's outermost atom lies at a depth of 0.0 Å for O, 0.1 Å for Ba and 2.1 Å for Zr", "hse06_gap_eV": 4.61, "r2scan_rvv10_gap_without_spin_orbit_coupling_eV": 3.61, "spin_orbit_coupling_included": true, "bare_ionisation_energy_eV": 4.72, "bare_electron_affinity_eV": 0.11}, "film": {"formula": "CuAlO2", "space_group": "R-3m", "lattice_lengths_A": [2.834, 2.834, 16.945], "face": "(01-12)", "cells_in_the_ending": 1, "outer_planes_before_relaxing": "O, CuAl at 0.5 Å, O at 1.0 Å, O at 2.4 Å", "on_the_relaxed_bare_face": "each element's outermost atom lies at a depth of 0.0 Å for O, 0.5 Å for Cu and 0.5 Å for Al", "note": "The lattice lengths are the unstrained crystal's, and the bare levels the strained film's.", "hse06_gap_eV": 3.5, "r2scan_rvv10_gap_without_spin_orbit_coupling_eV": 2.24, "spin_orbit_coupling_included": true, "bare_ionisation_energy_eV": 5.77, "bare_electron_affinity_eV": 2.28}, "fit": "2 cells of CuAlO₂(01-12) on 2 of Ba₂ZrO₄(001), with [01-1-1] along [1-10], in 35.0 Å² and 106 atoms; the film is strained by +4.3% and +0.6% in the plane and −1.2% along its normal", "values": {"valence_offset_eV": 1.45, "conduction_offset_eV": 0.33, "work_of_separation_J_per_m2": 0.98, "shortest_distance_across_A": 1.91, "interface_dipole_eV": 2.5, "alignment": "staggered (type II), with the lower conduction edge in Ba₂ZrO₄ and the higher valence edge in CuAlO₂"}, "standard_errors": {}, "definitions": {"valence_offset_eV": "The film's valence edge less the substrate's.", "conduction_offset_eV": "The film's conduction edge less the substrate's.", "work_of_separation_J_per_m2": "The energy to part the interface into two relaxed slabs, with the film still strained.", "shortest_distance_across_A": "The shortest distance between an atom of the substrate and one of the film.", "interface_dipole_eV": "How far joining raises the film's levels against the substrate's, from where a common vacuum level puts them."}, "search": ["the learned potential PET-MAD, with D3's dispersion, relaxed 32 placings, and has a work of separation of 1.06 J/m² for this one", "Ba₂ZrO₄ ends, before relaxing and in one cell of its face, in BaO, ZrO₂ at 2.1 Å", "CuAlO₂ ends, before relaxing and in one cell of its face, in O, CuAl at 0.5 Å, O at 1.0 Å, O at 2.4 Å"], "other_endings": [], "bonding": "shortest distance across 1.91 Å (Al–O, the film's atom first); contacts within 1.17 times their covalent radii and 0.7 Å of both atoms' shortest: Al–O 2.9 per nm² at 1.91 Å, Al–Ba 2.9 per nm² at 2.91 Å, O–Ba 11.4 per nm² at 2.93–2.98 Å, Cu–Ba 5.7 per nm² at 3.09 Å", "structure": {"cell_A": [[4.182, 4.182, 0.0], [-4.182, 4.182, 0.0], [0.0, 0.0, 50.4]], "symbols": "O Ba Zr O O Ba O O Ba Zr O O Ba O O Ba Zr O O Ba O O Ba Zr O O Ba O O Ba Zr O O Ba O O Ba Zr O O Ba O O Cu Al O O Cu Al O O Cu Al O O Cu Al O O Cu Al O O Cu Al O O Cu Al O O Cu Al O O Cu Al O O Cu Al O O Cu Al O O Cu Al O O Cu Al O O Cu Al O O Cu Al O O Cu Al O", "substrate_atoms": 42, "positions_from_the_learned_potential_A": [[4.17, 4.19, 6.85], [-2.09, 6.28, 6.96], [4.18, 4.18, 8.91], [-2.1, 4.18, 8.91], [-0.01, 2.09, 8.92], [2.09, 2.09, 10.92], [-0.01, 0.01, 11.06], [2.09, 2.09, 13.52], [0.0, 0.0, 13.66], [2.09, 2.09, 15.64], [0.0, 2.09, 15.64], [-2.09, 4.18, 15.64], [0.0, 0.0, 17.62], [2.09, 2.09, 17.76], [-4.09, 4.26, 20.28], [-2.11, 6.25, 20.37], [-0.01, 8.35, 22.34], [-2.11, 4.17, 22.47], [-0.0, 2.07, 22.47], [2.07, 2.07, 24.37], [-0.15, 8.21, 24.7], [-0.01, 4.19, 6.85], [-2.09, 2.09, 6.96], [-0.0, 4.18, 8.91], [2.09, 4.18, 8.91], [-0.01, 6.27, 8.92], [2.09, 6.27, 10.92], [-0.01, 4.19, 11.06], [-2.09, 2.09, 13.52], [0.0, 4.18, 13.66], [-2.09, 2.09, 15.64], [-0.0, 6.27, 15.64], [2.09, 4.18, 15.64], [0.0, 4.18, 17.62], [-2.09, 2.09, 17.76], [-0.07, 4.1, 20.21], [-2.08, 2.1, 20.35], [-0.0, 4.18, 22.37], [2.11, 4.17, 22.23], [-0.0, 6.29, 22.24], [2.04, 6.22, 24.22], [0.23, 4.39, 24.33], [2.06, 6.23, 43.55], [0.79, 4.96, 43.08], [-2.5, 3.77, 43.02], [-0.52, 3.66, 42.68], [-2.64, 3.63, 41.2], [0.27, 6.53, 40.74], [-0.77, 3.41, 40.78], [-1.0, 5.27, 40.29], [-1.07, 3.11, 38.94], [1.83, 6.01, 38.45], [-1.3, 4.96, 38.45], [0.56, 4.73, 37.94], [-1.64, 4.64, 36.63], [-2.91, 3.36, 36.12], [0.23, 4.4, 36.12], [0.0, 6.26, 35.61], [-0.11, 4.08, 34.3], [-1.38, 2.8, 33.79], [-0.33, 5.94, 33.79], [1.53, 5.7, 33.28], [-0.67, 5.61, 31.97], [-1.94, 4.33, 31.46], [1.2, 5.38, 31.46], [0.96, 7.25, 30.97], [0.92, 5.1, 29.63], [-0.35, 3.83, 29.25], [0.65, 6.98, 29.13], [-1.62, 2.56, 28.83], [0.46, 6.63, 27.24], [-0.76, 5.24, 26.96], [-1.75, 2.43, 27.08], [-2.11, 4.09, 26.37], [-0.03, 8.32, 43.55], [-1.31, 7.05, 43.08], [-0.41, 1.68, 43.02], [-2.61, 5.75, 42.68], [-0.55, 1.54, 41.2], [2.36, 4.44, 40.74], [-2.86, 5.5, 40.78], [1.09, 3.18, 40.29], [-3.16, 5.2, 38.94], [-0.26, 8.1, 38.45], [0.79, 2.87, 38.45], [-1.53, 6.82, 37.94], [0.45, 2.55, 36.63], [-0.82, 1.27, 36.12], [-1.86, 6.5, 36.12], [2.09, 4.17, 35.61], [1.99, 1.99, 34.3], [-3.47, 4.89, 33.79], [1.76, 3.84, 33.79], [-0.56, 7.79, 33.28], [1.43, 3.52, 31.97], [0.15, 2.24, 31.46], [-0.89, 7.47, 31.46], [3.07, 5.13, 30.97], [-1.21, 7.15, 29.61], [-2.48, 5.88, 29.1], [2.8, 4.82, 29.13], [-3.75, 4.61, 28.61], [2.45, 4.64, 27.24], [1.07, 3.41, 26.97], [-4.01, 4.34, 26.53], [-0.09, 2.07, 26.37]], "relaxed_positions_A": [[4.17, 4.19, 6.85], [-2.09, 6.28, 6.96], [4.18, 4.18, 8.91], [-2.1, 4.18, 8.91], [-0.01, 2.09, 8.92], [2.09, 2.09, 10.92], [-0.01, 0.01, 11.06], [2.09, 2.09, 13.52], [0.0, 0.0, 13.66], [2.09, 2.09, 15.64], [0.0, 2.09, 15.64], [-2.09, 4.18, 15.64], [0.0, 0.0, 17.62], [2.09, 2.09, 17.76], [-4.1, 4.25, 20.28], [-2.12, 6.24, 20.38], [-0.02, 8.34, 22.34], [-2.12, 4.16, 22.46], [-0.02, 2.06, 22.46], [2.06, 2.06, 24.39], [-0.16, 8.2, 24.71], [-0.01, 4.19, 6.85], [-2.09, 2.09, 6.96], [-0.0, 4.18, 8.91], [2.09, 4.18, 8.91], [-0.01, 6.27, 8.92], [2.09, 6.27, 10.92], [-0.01, 4.19, 11.06], [-2.09, 2.09, 13.52], [0.0, 4.18, 13.66], [-2.09, 2.09, 15.64], [0.0, 6.27, 15.64], [2.09, 4.18, 15.64], [0.0, 4.18, 17.62], [-2.09, 2.09, 17.76], [-0.07, 4.11, 20.21], [-2.08, 2.1, 20.36], [-0.01, 4.17, 22.38], [2.1, 4.17, 22.25], [-0.01, 6.28, 22.25], [2.03, 6.2, 24.24], [0.21, 4.38, 24.33], [2.08, 6.25, 43.56], [0.8, 4.98, 43.09], [-2.48, 3.79, 43.03], [-0.5, 3.68, 42.69], [-2.62, 3.65, 41.21], [0.29, 6.55, 40.75], [-0.75, 3.43, 40.79], [-0.98, 5.28, 40.3], [-1.05, 3.12, 38.95], [1.85, 6.03, 38.46], [-1.28, 4.98, 38.46], [0.58, 4.75, 37.95], [-1.62, 4.66, 36.64], [-2.89, 3.38, 36.13], [0.25, 4.42, 36.13], [0.02, 6.28, 35.62], [-0.09, 4.1, 34.31], [-1.36, 2.82, 33.8], [-0.31, 5.95, 33.8], [1.55, 5.72, 33.29], [-0.65, 5.63, 31.98], [-1.92, 4.35, 31.47], [1.22, 5.39, 31.47], [0.97, 7.27, 30.98], [0.93, 5.11, 29.64], [-0.34, 3.84, 29.27], [0.66, 6.99, 29.14], [-1.61, 2.57, 28.83], [0.47, 6.64, 27.25], [-0.77, 5.26, 26.99], [-1.73, 2.44, 27.09], [-2.1, 4.1, 26.38], [-0.02, 8.34, 43.56], [-1.29, 7.07, 43.09], [-0.39, 1.7, 43.03], [-2.59, 5.77, 42.69], [-0.53, 1.56, 41.21], [2.38, 4.46, 40.75], [-2.84, 5.52, 40.79], [1.11, 3.19, 40.3], [-3.15, 5.21, 38.95], [-0.24, 8.12, 38.46], [0.81, 2.89, 38.46], [-1.51, 6.84, 37.95], [0.47, 2.57, 36.64], [-0.8, 1.29, 36.13], [-1.84, 6.51, 36.13], [2.11, 4.19, 35.62], [2.0, 2.01, 34.31], [-3.45, 4.91, 33.8], [1.78, 3.86, 33.8], [-0.54, 7.81, 33.29], [1.44, 3.54, 31.98], [0.17, 2.26, 31.47], [-0.87, 7.49, 31.47], [3.09, 5.15, 30.98], [-1.19, 7.17, 29.62], [-2.47, 5.89, 29.11], [2.81, 4.84, 29.14], [-3.74, 4.62, 28.61], [2.46, 4.65, 27.25], [1.08, 3.41, 26.99], [-4.01, 4.35, 26.55], [-0.08, 2.07, 26.38]], "largest_force_eV_per_A": 0.016}, "run_times": ["structure search with the learned potential PET-MAD and D3 (106 atoms): 184 s on 16 vCPUs (Intel Xeon).", "r²SCAN+rVV10 potentials and edges of a bulk crystal in our DFT code, 2 runs (4 to 7 atoms): 5 to 8 s each on 16 vCPUs (AMD EPYC).", "HSE06 band edges of a bulk crystal in our DFT code, 2 runs (4 to 7 atoms): 6 to 9 s each on 16 vCPUs (AMD EPYC).", "r²SCAN+rVV10 relaxation of a slab in our DFT code, 3 runs (42 to 106 atoms): 45 to 619 s each on 16 vCPUs (AMD EPYC).", "r²SCAN+rVV10 single point of a slab in our DFT code, 3 runs (42 to 106 atoms): 23 to 99 s each on 16 vCPUs (AMD EPYC, Intel Xeon)."]}